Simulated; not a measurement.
{"property": "nucleation of a metal on a surface: a small cluster, flat against heaped", "metal": "Ag", "atoms": 3, "substrate": "bare cubic TaN(100), distorted", "series": ["Ag clusters on bare cubic TaN(100), distorted, by the number of atoms", "Clusters of 3 atoms on bare cubic TaN(100), distorted, by the metal", "Clusters of 3 Ag atoms, by the substrate"], "slab": "The slab was cut from the bulk crystal, with 3 atomic layers. The lowest is held at the bulk's places. Its cell has 96 atoms. Real cubic TaN has vacancies. This perfect, thin slab distorts, which in r²SCAN+rVV10 lifts one top N in four and lowers the energy by about 0.17 eV for each top Ta. That pattern is this cell's, not a measured one, and another functional or an adsorbate can change it. ", "method": "Plane-wave PAW DFT, with a dipole correction, a 3×3 k-mesh and 0.15 eV of Gaussian smearing, from which the energies are extrapolated to none. PBEsol (cutoff 510 eV) chose the structures. r²SCAN+rVV10 (510 eV) and RPBE (510 eV) relaxed those again wherever they give a value, with no wider search. All are on r²SCAN+rVV10's lattice. In the DFT code each final energy had a search for lower electronic states with collinear spins, which doesn't try every magnetic order. There is no spin–orbit, zero-point or thermal term, and no vibrations were calculated. The free atom is in each method's lowest state, which needn't be the real atom's.", "search": "The learned potentials PET-MAD-S v1.6.0 and PET-OMat-S v1.0.0 (with D3) and a third one relaxed 390 random, grown and altered starts, and any that split or came within 4.3 Å of its periodic image was dropped. PBEsol at 450 eV on a 2×2 k-mesh shifted off Γ began to relax 14 of their low structures, and went on with 8, of which 4 had the full settings. A potential also chose some of the relaxations' steps, but every structure here ends on DFT's own forces (at most 0.06 eV/Å, or 0.08 in the other relaxed methods).", "definitions": "A cluster is heaped if an atom sits on top of others, or stands over 1.2 Å above one and clearly further from the slab, so an upright one counts. Any other is called flat, and can be tilted, puckered or even three-dimensional. Either may be a saddle. One under which a bond of the slab has parted counts apart, as reacted. Reactions, alloying and defects weren't searched for. But for their difference, the energies are of the lower of flat and heaped, and a positive binding is a gain.", "known_errors": "This method missed our own marks against measurements. In r²SCAN+rVV10, dimers' binding on metals had a median error of 47% (0.09 eV; always guessing the measured median gives 34%), too strong in 6 of 14, with the right sign in 10 of 11 changes over 0.1 eV. Lone atoms' binding, nearly all on metals, had a median error of 26% (0.53 eV; always guessing the measured median gives 15%), too strong in 21 of 26, with the right sign in 48 of 62 changes over 0.1 eV. Whether the flat cluster of six is the lower gave the observed wetting in 50 of 59 pairs, and wrongly said 'wets' in 9 and 'does not wet' in 0, while guessing that metals alone are wetted gets 50. No nitride, silica or passivated face was among these. A search of twice the effort from another seed, on 25 random pairs of this sort, ended over 0.1 eV lower for 8 of 129 structures and as much higher for 1 (by at most 1.2 eV, or 11% of that one's binding against free atoms). It found 6 forms that the first hadn't, and missed 3. With a denser mesh (and a metal one layer thicker) or a wider sheet, the binding per atom of 12 clusters of four against free atoms moved by at most 0.09 eV (2%). Heaped less flat moved by at most 0.11 eV (10% of its mean size), but for one case whose new search missed the lowest heap, by 2.0 eV.", "doubts": ["Some of these results are doubtful; see the notes after them."], "energies_eV": {"heaped less flat, for the whole cluster (positive if flat is lower)": {"PBEsol": 0.66, "RPBE": 0.34}, "binding per atom, against lone adatoms": {"PBEsol": 0.32, "r²SCAN+rVV10": 0.27, "RPBE": 0.16}, "binding of the last atom, against a lone adatom": {"PBEsol": 0.55, "r²SCAN+rVV10": 0.47, "RPBE": 0.27}, "energy per atom over the bulk metal": {"PBEsol": 0.84, "r²SCAN+rVV10": 0.88, "RPBE": 0.54}, "binding per atom, against free atoms": {"PBEsol": 2.25, "r²SCAN+rVV10": 2.29, "RPBE": 1.47}}, "agreement_on_the_sign": {"heaped less flat, for the whole cluster (positive if flat is lower)": "all 2 methods agree", "binding per atom, against lone adatoms": "all 3 methods agree"}, "changes_of_form": ["In r²SCAN+rVV10 the heaped cluster became flat."], "structures_in_PBEsol": {"surface_cell_ang": [[12.41, 0.0], [0.0, 12.41]], "flat": {"shape": "planar", "raised_atoms": 0, "distances_between_neighbours_ang": [2.72, 2.73, 2.74], "each_atom's_nearest_in_the_slab_ang": ["Ta 2.85, N 2.89, Ta 2.98, N 2.99", "N 2.61, Ta 2.85", "Ta 2.82, N 2.87, N 2.94, Ta 3.14"], "heights_over_the_clean_slab's_highest_atom_but_H_ang": [2.18, 2.09, 2.16], "largest_move_of_a_slab_atom_but_H_ang": 0.18, "bader_charge_e": -0.62, "atoms'_Hirshfeld_moments_muB": [0.0, 0.0, 0.0], "moment_of_the_cell_muB": 0.0, "work_function_eV": 3.77, "binding_within_the_cluster_lifted_off_and_frozen_eV": 2.99, "binding_of_that_frozen_cluster_to_the_slab_eV": 3.76, "distance_to_its_periodic_image_ang": 9.7, "atoms_from_its_middle_ang": ["Ag 1.40 0.72 0.03", "Ag -0.08 -1.58 -0.05", "Ag -1.32 0.86 0.02"], "nearest_slab_atoms_ang": ["N 0.16 -2.58 -2.45", "Ta -1.49 2.20 -2.45", "Ta -1.51 -1.05 -2.46", "Ta 1.77 2.05 -2.46", "N -3.00 0.56 -2.29", "N 0.11 0.57 -2.54", "Ta 1.78 -0.89 -2.45", "N 3.37 0.57 -2.21"]}, "heaped": {"shape": "planar", "raised_atoms": 1, "distances_between_neighbours_ang": [2.58, 2.7, 2.84], "each_atom's_nearest_in_the_slab_ang": ["N 2.72, Ta 2.91, Ta 2.92", "Ta 4.63", "N 2.22"], "heights_over_the_clean_slab's_highest_atom_but_H_ang": [2.14, 4.05, 1.86], "largest_move_of_a_slab_atom_but_H_ang": 0.15, "bader_charge_e": -0.36, "atoms'_Hirshfeld_moments_muB": [0.0, 0.0, 0.0], "moment_of_the_cell_muB": 0.0, "work_function_eV": 3.68, "binding_within_the_cluster_lifted_off_and_frozen_eV": 3.05, "binding_of_that_frozen_cluster_to_the_slab_eV": 3.04, "distance_to_its_periodic_image_ang": 9.9, "atoms_from_its_middle_ang": ["Ag -0.82 1.30 -0.54", "Ag 0.57 0.00 1.37", "Ag 0.25 -1.31 -0.82"], "nearest_slab_atoms_ang": ["N 0.17 -1.78 -2.99", "N 0.24 1.35 -3.05", "Ta -1.49 -0.08 -3.01", "Ta -1.46 2.80 -2.97", "Ta 1.87 -0.25 -3.07", "N -3.06 1.36 -2.74", "Ta 1.83 -3.26 -3.06"]}}, "lone_adatom": {"binding_against_the_free_atom_eV": {"PBEsol": 1.93, "r²SCAN+rVV10": 2.02, "RPBE": 1.32}, "in_PBEsol": {"each_atom's_nearest_in_the_slab_ang": ["Ta 2.86, Ta 2.87, N 2.88, N 2.93"], "heights_over_the_clean_slab's_highest_atom_but_H_ang": [2.14], "largest_move_of_a_slab_atom_but_H_ang": 0.17, "bader_charge_e": -0.31, "atoms'_Hirshfeld_moments_muB": [0.0], "moment_of_the_cell_muB": 0.0, "work_function_eV": 3.51}}, "free_atom's_unpaired_electrons": {"PBEsol": 1.0, "r²SCAN+rVV10": 1.0, "RPBE": 1.0}, "bulk_metal_cohesive_energy_eV": {"PBEsol": 3.09, "r²SCAN+rVV10": 3.17, "RPBE": 2.02}, "clean_slab_in_PBEsol": {"work_function_eV": 3.39}, "other_runs": "Those of the lone adatom, the clean slab and the other references are in this pair's record of two atoms, and each smaller cluster's in its own.", "notes_on_the_results": {"doubts": ["The clean slab is magnetic in r²SCAN+rVV10, which may be an artefact, and the energies there include whatever of that magnetism the metal quenches."]}, "run_times": ["relaxations with a learned potential, and not DFT, 4 runs (99 atoms): 1 to 21 s each on one shared H100.", "search for a cluster's structures on the learned potential PET-MAD-S v1.6.0 (99 atoms): 712 s on 8 vCPUs (AMD EPYC).", "search for a cluster's structures on the learned potential PET-OMat-S v1.0.0 (99 atoms): 351 s on 8 vCPUs (AMD EPYC).", "PBEsol points of a first look at a cluster, in the DFT code, 6 runs (99 atoms): 100 to 199 s each on 8 vCPUs (AMD EPYC, Intel Xeon).", "PBEsol points of a first look at a cluster (first steps chosen on PET-MAD-S v1.6.0, corrected to them), in the DFT code, 5 runs (99 atoms): 120 to 234 s each on 8 vCPUs (AMD EPYC, Intel Xeon).", "PBEsol points of a first look at a cluster (first steps chosen on PET-OMat-S v1.0.0, corrected to them), in the DFT code, 3 runs (99 atoms): 112 to 141 s each on 8 vCPUs (AMD EPYC, Intel Xeon).", "PBEsol points that relax a cluster (first steps chosen on PET-OMat-S v1.0.0, corrected to them), in the DFT code (99 atoms): 151 s on 8 vCPUs (AMD EPYC).", "PBEsol points that relax a cluster (first steps chosen on PET-MAD-S v1.6.0, corrected to them), in the DFT code, 3 runs (99 atoms): 185 to 206 s each on 8 vCPUs (AMD EPYC).", "PBEsol points that relax a cluster, with the search for lower states (first steps chosen on PET-OMat-S v1.0.0, corrected to them), in the DFT code (99 atoms): 504 s on 32 vCPUs (AMD EPYC).", "PBEsol points that relax a cluster, with the search for lower states, in the DFT code (99 atoms): 653 s on 32 vCPUs (Intel Xeon).", "PBEsol points that relax a cluster, with the search for lower states (first steps chosen on PET-MAD-S v1.6.0, corrected to them), in the DFT code, 2 runs (99 atoms): 485 to 777 s each on 32 vCPUs (AMD EPYC).", "r²SCAN+rVV10 points that relax a cluster, with the search for lower states, in the DFT code, 2 runs (99 atoms): 1,457 to 3,166 s each on 32 vCPUs (AMD EPYC).", "RPBE points that relax a cluster, with the search for lower states, in the DFT code (99 atoms): 1,882 s on 32 vCPUs (AMD EPYC).", "PBEsol single points of a cluster lifted off its slab, with the search for lower states, in the DFT code, 2 runs (3 atoms): 17 to 44 s each on 8 vCPUs (AMD EPYC, Intel Xeon).", "r²SCAN+rVV10 points that relax a cluster, with the search for lower states (first steps chosen on PET-MAD-S v1.6.0, corrected to them), in the DFT code (99 atoms): 4,690 s on 32 vCPUs (AMD EPYC).", "RPBE points that relax a cluster, with the search for lower states (first steps chosen on PET-MAD-S v1.6.0, corrected to them), in the DFT code (99 atoms): 2,829 s on 32 vCPUs (AMD EPYC)."]}